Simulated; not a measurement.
{"title": "Diffusion of Nb through ordered Ta₄N₃, as an interstitial", "series": ["Guests in ordered Ta₄N₃, between the sites", "Nb in conducting nitrides, between the sites"], "method": "Plane-wave PAW DFT in our DFT code, in a neutral periodic cell of the ideal crystal, of fixed size, at 0 K, with no zero-point energy or spin–orbit coupling. The learned potential PET-MAD-S 1.6 proposed starting structures, and gives none of the values. r²SCAN relaxed them with quicker settings: a 2×2×2 k-mesh, a smearing of 0.2 eV, coarser grids, larger cores for a host's late metals, and plane waves that fade out around 390 eV. r²SCAN's energies are single points at those structures, on a 6×6×6 mesh (interpolated from a coarser one) with that cutoff at 510 eV and a search for lower electronic and magnetic states, and are extrapolated from a smearing of 0.1 eV to none. PBEsol, RPBE and optB86b-vdW gave single points on the coarse mesh, with spin only where r²SCAN has moments and with those structures stretched to each one's own lattice, and take r²SCAN's correction for the mesh. Tantalum has 13 valence electrons.", "search": "Since a low form had been set aside, a wider search let a displaced atom go about 6.1 Å from the guest, in place of 4.7. That one isn't kept. In the one that is, the potential found 69 forms and tried 176 paths between them. Over all the searches, r²SCAN made 79 relaxations, screened the saddles that could matter by single points, and made 41 climbing-image elastic bands, from bent starts. No saddle's vibrations were calculated. The search lets the guest push out a host atom that stays near, but adds no other defect to the ideal crystal. This is diffusion through the perfect lattice, while in a real film grain boundaries are often much faster.", "definitions": "The migration barrier is the highest saddle of the lowest path found on which the guest can travel without end, over the defect's lowest form. The highest saddle over the guest's own element is the solution energy plus the barrier. The guest comes from body-centred cubic Nb. A relaxation volume is by how much the defect would swell the crystal at a fixed shape (which the bulk modulus also assumes), and directions are on the conventional cell's three axes.", "known_errors": "Interstitials' barriers in compounds haven't been checked against measurements. In tests, a final mesh 1.6 times as dense moved 9 barriers by 0.01 eV on average (0.4% of their size, and 0.03 eV at most), and 21 vacancies' formation energies by 0.03 eV on average (1.4% of their size, and 0.13 eV at most). Cells of twice the size moved 14 barriers by 0.09 eV on average (3.0% of their size, and 0.39 eV at most), and 12 vacancies' formation energies by 0.07 eV on average (2.3% of their size, and 0.29 eV at most). VASP in our DFT code's place moved 7 barriers by 0.01 eV on average (0.3% of their size, and 0.02 eV at most), and 4 vacancies' formation energies by 0.01 eV on average (0.3% of their size, and 0.02 eV at most). The search can miss a lower path or form. Of 53 routes that a test searched again, twice as hard and with other potentials, 4 ended with a saddle or a resting form over 0.1 eV lower, and 2 with one that much higher, by up to 23% of the barrier. ", "host": {"name": "ordered Ta₄N₃", "structure": "Nb₄N₃ type, which is rock salt with ordered vacancies on a quarter of the nitrogen sites", "space_group": "I4/mmm (139)", "r²SCAN lattice constants, Å": [4.381, 4.381, 8.578], "r²SCAN bulk modulus, GPa": 324, "supercell": "112 sites, at least 12.26 Å from their images", "formation energy, eV per atom": {"r²SCAN": -1.06, "PBEsol": -1.1, "RPBE": -0.75, "optB86b-vdW": -1.09}, "r²SCAN mean Bader charges, e": {"Ta": 1.41, "N": -1.89}}, "values": {"migration barrier, eV": {"r²SCAN": 2.07, "PBEsol": 2.2, "RPBE": 1.88, "optB86b-vdW": 2.13}, "solution energy, eV": {"r²SCAN": 8.93, "PBEsol": 8.76, "RPBE": 8.48, "optB86b-vdW": 8.57}, "highest saddle over the guest's own element, eV": {"r²SCAN": 11.01, "PBEsol": 10.95, "RPBE": 10.37, "optB86b-vdW": 10.7}, "directions": "That barrier is for travel within the (0 0 1) plane or any equivalent.", "migration barrier in all three dimensions, eV": {"r²SCAN": 2.71, "PBEsol": 3.04, "RPBE": 2.47, "optB86b-vdW": 2.85}, "agreement": "r²SCAN, PBEsol, RPBE and optB86b-vdW put the migration barrier from 1.88 to 2.20 eV, a spread of 15% of r²SCAN's value."}, "rates": {"about": "Each is log₁₀ of a rate in s⁻¹, as ν exp(−E/kT) with that functional's energy. ν is 13 THz, the frequency in a sine-shaped well of the limiting hop's r²SCAN height, length and mass. That leaves out the entropy and the number of equivalent hops, which can add two or more decades, and an error of 0.1 eV is 0.75 decades at 400 °C.", "one interstitial's passages over the highest saddle": {"100 °C": {"r²SCAN": -14.9, "PBEsol": -16.6, "RPBE": -12.3, "optB86b-vdW": -15.7}, "400 °C": {"r²SCAN": -2.4, "PBEsol": -3.3, "RPBE": -1.0, "optB86b-vdW": -2.8}, "800 °C": {"r²SCAN": 3.4, "PBEsol": 2.8, "RPBE": 4.3, "optB86b-vdW": 3.1}}}, "the lowest form, in r²SCAN": {"form": "The guest lies off the sites, 0.79 Å from the nearest. Empty or shared site: Ta (0.8 Å from the guest). An atom of Ta (2.4 Å from the guest) lies off the sites, 2.25 Å from an atom of N.", "guest's nearest atoms' distances, Å": {"N": [2.08, 2.08, 2.12, 2.62, 2.62], "Ta": [2.36, 2.63, 2.63, 2.68]}, "guest's Bader charge, e": 1.08, "guest's Bader volume, Å³": 11.6, "guest's moment, μB": 0.0, "relaxation volume, Å³": 21.4, "atoms around the guest (x y z from it, Å)": "N -0.36 -2.00 -0.42; N 2.00 0.36 -0.42; N -0.43 0.43 2.03; Ta -0.90 0.90 -1.98; N -2.54 0.40 -0.52; N -0.40 2.54 -0.52; Ta -0.40 -1.87 1.80; Ta 1.87 0.40 1.80; Ta 1.88 -1.88 -0.32; Ta -2.57 0.38 1.71; Ta -0.38 2.57 1.71; Ta -0.42 -1.77 -2.55; Ta 1.77 0.42 -2.55; Ta -2.57 -1.77 -0.27; Ta 1.77 2.57 -0.27"}, "the highest saddle, in r²SCAN": {"on a hop in which": "an atom of N moves 1.78 Å", "guest's nearest atoms' distances, Å": {"N": [2.15, 2.18, 2.2], "Ta": [2.3, 2.48, 2.52, 2.78]}, "guest's Bader charge, e": 0.55, "guest's Bader volume, Å³": 13.3, "guest's moment, μB": 0.0, "relaxation volume, Å³": 26.7, "atoms around the guest (x y z from it, Å)": "N 1.58 -1.23 -0.78; N 0.33 0.96 -1.92; N -1.97 0.90 0.35; Ta 0.87 1.42 1.58; Ta -2.01 -1.40 0.42; Ta 0.16 -1.36 -2.11; Ta -1.88 1.00 -1.79; Ta 0.36 -1.25 2.62; N 2.74 1.07 0.50; Ta 2.78 -1.11 0.70; Ta 2.47 0.81 -1.67; Ta -1.78 1.00 2.49; Ta 0.42 -3.20 0.54; N 0.45 3.26 0.48; N -1.84 -1.18 2.65"}, "path": {"about": "Energies here are r²SCAN's with the quicker settings, over form A, which is the lowest with the final ones. These hops can be repeated without end, and each round advances the guest by 3.1 Å along [1 1 0] on average.", "forms": {"A": {"energy, eV": 0.0, "form": "The guest lies off the sites, 0.79 Å from the nearest. Empty or shared site: Ta (0.8 Å from the guest). An atom of Ta (2.4 Å from the guest) lies off the sites, 2.25 Å from an atom of N."}, "B": {"energy, eV": 1.81, "form": "The guest lies off the sites, 1.28 Å from the nearest. Empty or shared sites: N (1.3 Å from the guest), Ta (1.3 Å from the guest). An atom of N (2.2 Å from the guest) lies off the sites, 1.92 Å from an atom of Ta. An atom of Ta (2.3 Å from the guest) lies off the sites, 2.17 Å from an atom of N."}, "C": {"energy, eV": 0.56, "form": "The guest lies off the sites, 1.14 Å from the nearest. Empty or shared sites: Ta (1.1 Å from the guest), N (1.5 Å from the guest). An atom of Ta (2.3 Å from the guest) lies off the sites, 2.14 Å from an atom of N. An atom of N (3.5 Å from the guest) lies off the sites, 2.14 Å from an atom of Ta."}, "D": {"energy, eV": 0.84, "form": "The guest lies off the sites, 1.03 Å from the nearest. Empty or shared sites: Ta (1.0 Å from the guest), N (1.4 Å from the guest). An atom of Ta (2.3 Å from the guest) lies off the sites, 2.17 Å from an atom of N. An atom of N (3.0 Å from the guest) lies off the sites, 2.1 Å from an atom of Ta."}, "E": {"energy, eV": 0.66, "form": "The guest lies off the sites, 0.8 Å from the nearest. Empty or shared sites: Ta (0.8 Å from the guest), N (1.5 Å from the guest), Ta (3.7 Å from the guest). An atom of N (2.1 Å from the guest) lies off the sites, 2.13 Å from an atom of Ta. An atom of Ta (2.3 Å from the guest) lies off the sites, 2.19 Å from an atom of N. An atom of Ta (4.4 Å from the guest) lies off the sites, 2.03 Å from an atom of N."}}, "hops": [{"from": "A", "to": "B", "in which": "an atom of N moves 1.42 Å", "top, eV": 1.98}, {"from": "B", "to": "C", "in which": "an atom of N moves 1.78 Å", "top, eV": 2.13}, {"from": "C", "to": "D", "in which": "an atom of Ta moves 0.93 Å and the guest moves 0.76 Å", "top, eV": 1.14}, {"from": "D", "to": "E", "in which": "the guest moves 1.56 Å, an atom of Ta moves 1.5 Å and an atom of Ta moves 1.22 Å", "top, eV": 1.2}, {"from": "E", "to": "E", "in which": "an atom of Ta moves 0.94 Å", "top, eV": 1.37}, {"from": "E", "to": "D", "in which": "the guest moves 1.56 Å, an atom of Ta moves 1.5 Å and an atom of Ta moves 1.22 Å", "top, eV": 1.2}, {"from": "D", "to": "C", "in which": "an atom of Ta moves 0.93 Å and the guest moves 0.76 Å", "top, eV": 1.14}, {"from": "C", "to": "B", "in which": "an atom of N moves 1.78 Å", "top, eV": 2.13}, {"from": "B", "to": "A", "in which": "an atom of N moves 1.42 Å", "top, eV": 1.98}, {"from": "A", "to": "A", "in which": "an atom of Ta moves 1.04 Å", "top, eV": 0.82}]}, "notes_on_the_results": {"doubts": ["In r²SCAN this ideal crystal would gain by forming vacancies at any chemical potentials, so a real one probably differs from it, and nothing is given for an equilibrium."]}, "run_times": ["r²SCAN relaxation of the perfect supercell, in our DFT code (112 atoms): 73 s on 16 vCPUs (AMD EPYC).", "r²SCAN single points at the full cutoff, on the fine mesh with a search for lower electronic states, and on the coarse mesh, in our DFT code (112 atoms): 1,028 s on 16 vCPUs (AMD EPYC).", "single points in PBEsol, RPBE, optB86b-vdW, in our DFT code (112 atoms): 108 s on 8 vCPUs (AMD EPYC).", "relaxations of a reference crystal or molecule in each functional, in our DFT code, 8 runs (1 to 7 atoms): 5 to 128 s each on 8 vCPUs (AMD EPYC).", "a search for forms and paths with the learned potential PET-MAD-S 1.6, which only proposes structures, 2 runs (113 atoms): 4,105 to 4,531 s each on 8 vCPUs (AMD EPYC).", "a stretch of the search for the lowest path, which is many r²SCAN relaxations and elastic bands, in our DFT code, 2 runs (113 atoms): 549 to 574 s each on one H100.", "r²SCAN single points at the full cutoff, on the fine mesh with a search for lower electronic states, and on the coarse mesh, in our DFT code, 5 runs (113 atoms): 42 to 56 s each on one H100.", "single points in PBEsol, RPBE, optB86b-vdW, in our DFT code (113 atoms): 39 s on one H100."]}